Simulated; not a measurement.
{"material": "Fm-3m PbTe(100) on R-3m Ba₂PCl(10-14)", "family": "junctions of semiconductors and insulators", "design": {"substrate": "Ba2PCl", "film": "PbTe", "fit": 1}, "method": "One abrupt interface between two stoichiometric slabs in vacuum, at 0 K, with the film strained to the substrate. Indices are on the axes of each space group's standard setting. Each crystal was relaxed beforehand in r²SCAN+rVV10 in VASP. The learned potential PET-MAD ranked its faces and endings, and with D3 chose the arrangement, and but for magnetic metals and some other magnets set the film's thinning and inner displacements and each slab's far face, which DFT holds as they are. r²SCAN+rVV10 in our DFT code (PAW, 480 eV, dipole correction) relaxed up to 6 Å on each side of the interface, and the same atoms of each slab alone, for up to three pairs of endings. The values are those of the pair with the highest work of separation less the cost of its two cuts, which is the potential's less what the bare slabs gain in DFT. Band edges are those of the unstrained bulk crystals in HSE06, plus any spin–orbit shift, lined up by the atoms' potentials in each slab's middle, and followed to the interface along any field there. The spin–orbit shifts of PbTe are HSE06's own, on that build. They're how far the whole zone's edges move, against the mean potential, when the coupling is turned on. The spin–orbit shifts of Ba₂PCl are from r²SCAN in VASP.", "check_against_measurements": {"summary": "The valence offsets were compared with published measurements on 103 pairs, whatever face was measured, and the conduction offsets on 40, many of them derived from measured gaps. They were 0.91 and 0.93 eV off (root mean square). Half of the valence offsets were within 0.38 eV, but 19 missed by over 1 eV, and the worst by 3.9 eV. Sorted afterwards, those with a face that is said to be made neutral by a partly filled plane, or with a warning of a field, did no better than predicting no change, and those with a gap of over 6 eV were about 1.2 eV off. The work and the dipole are unchecked. About a fifth of the library was added after this comparison: most of its magnets, ordered alloys and semimetals, every crystal of over 24 atoms, and those with Pr, Nd or a noble gas.", "properties": {"valence offset": {"bar": "missed, with a mean error in a change of 0.92 eV, against a bar of 0.35 and 1.76 for predicting no change", "least_change_taken_as_resolved": "0.95 eV"}, "conduction offset": {"bar": "missed, with a mean error in a change of 0.70 eV, against a bar of 0.35 and 1.42 for predicting no change", "least_change_taken_as_resolved": "0.95 eV"}}}, "known_limit": "Our DFT code often warns that a k-mesh, which is shifted off Γ, lacks the crystal's symmetry. For 107 bulk crystals with that warning, the HSE06 gaps were within 0.1 eV of VASP's. Its effect on the slabs is untested.", "warnings": ["Nothing tests how far the two crystals would react in time, or whether this interface could be grown. Other faces, endings or oxygen contents can give very different values."], "caution": "Some of these results are doubtful; see the notes after them.", "substrate": {"formula": "Ba2PCl", "space_group": "R-3m", "lattice_lengths_A": [4.645, 4.645, 22.327], "face": "(10-14)", "cells_in_the_ending": 1, "outer_planes_before_relaxing": "Ba₂PCl, Ba₂PCl at 3.4 Å", "on_the_relaxed_bare_face": "each element's outermost atom lies at a depth of 0.0 Å for Ba, 0.1 Å for Cl and 0.1 Å for P", "hse06_gap_eV": 1.82, "r2scan_rvv10_gap_without_spin_orbit_coupling_eV": 1.33, "spin_orbit_coupling_included": true, "bare_ionisation_energy_eV": 3.66, "bare_electron_affinity_eV": 1.84}, "film": {"formula": "PbTe", "space_group": "Fm-3m", "lattice_lengths_A": [6.508, 6.508, 6.508], "face": "(100)", "cells_in_the_ending": 1, "outer_planes_before_relaxing": "PbTe, PbTe at 3.3 Å", "on_the_relaxed_bare_face": "each element's outermost atom lies at a depth of 0.0 Å for Te and 0.2 Å for Pb", "note": "The lattice lengths are the unstrained crystal's, and the bare levels the strained film's.", "hse06_gap_eV": 0.2, "r2scan_rvv10_gap_without_spin_orbit_coupling_eV": 1.03, "spin_orbit_coupling_included": true, "bare_ionisation_energy_eV": 4.72, "bare_electron_affinity_eV": 4.52}, "fit": "2 cells of PbTe(100) on 1 of Ba₂PCl(10-14), with [011] along [1-210], in 42.6 Å² and 56 atoms; the film is strained by +0.9% and −0.3% in the plane and +0.2% along its normal", "values": {"valence_offset_eV": 0.81, "conduction_offset_eV": -0.8, "work_of_separation_J_per_m2": 0.88, "shortest_distance_across_A": 2.8, "interface_dipole_eV": 1.88, "alignment": "straddling (type I), with the lower conduction edge in PbTe and the higher valence edge in PbTe"}, "standard_errors": {}, "definitions": {"valence_offset_eV": "The film's valence edge less the substrate's.", "conduction_offset_eV": "The film's conduction edge less the substrate's.", "work_of_separation_J_per_m2": "The energy to part the interface into two relaxed slabs, with the film still strained.", "shortest_distance_across_A": "The shortest distance between an atom of the substrate and one of the film.", "interface_dipole_eV": "How far joining raises the film's levels against the substrate's, from where a common vacuum level puts them."}, "search": ["the learned potential PET-MAD, with D3's dispersion, relaxed 32 placings, and has a work of separation of 0.87 J/m² for this one", "Ba₂PCl ends, before relaxing and in one cell of its face, in Ba₂PCl, Ba₂PCl at 3.4 Å", "PbTe ends, before relaxing and in one cell of its face, in PbTe, PbTe at 3.3 Å"], "other_endings": [], "bonding": "shortest distance across 2.80 Å (Pb–P, the film's atom first); contacts within 1.17 times their covalent radii and 0.7 Å of both atoms' shortest: Pb–P 2.3 per nm² at 2.80 Å, Te–Ba 4.7 per nm² at 3.32–3.42 Å", "structure": {"cell_A": [[4.645, 0.0, 0.0], [0.0, 9.173, 0.0], [0.0, 0.0, 56.0]], "symbols": "Ba P Cl Ba Ba P Cl Ba Ba P Cl Ba Ba P Cl Ba Ba P Cl Ba Ba P Cl Ba Ba P Cl Ba Pb Te Pb Te Pb Te Pb Te Pb Te Pb Te Pb Te Pb Te Pb Te Pb Te Pb Te Pb Te Pb Te Pb Te", "substrate_atoms": 28, "positions_from_the_learned_potential_A": [[2.32, 2.25, 6.73], [4.64, 4.26, 6.85], [0.0, 8.94, 6.83], [2.32, 6.43, 6.91], [4.64, 4.47, 9.95], [2.32, 6.61, 10.03], [2.32, 2.02, 10.0], [0.0, 8.75, 10.15], [2.32, 6.79, 13.21], [0.0, 8.94, 13.31], [0.0, 4.35, 13.31], [2.32, 1.92, 13.42], [0.0, 9.14, 16.47], [2.32, 2.12, 16.58], [2.32, 6.71, 16.58], [4.64, 4.27, 16.68], [2.32, 2.32, 19.74], [0.0, 4.47, 19.84], [0.0, 9.06, 19.84], [2.32, 6.62, 19.94], [4.64, 4.66, 22.97], [2.32, 6.82, 23.12], [2.32, 2.19, 23.15], [4.64, 8.92, 23.25], [2.32, 6.83, 26.31], [4.64, 9.09, 26.45], [4.64, 4.4, 26.17], [2.31, 2.08, 26.43], [4.61, 4.44, 49.12], [2.29, 2.14, 49.27], [2.3, 2.14, 46.15], [4.62, 4.42, 46.05], [4.62, 4.43, 42.76], [2.3, 2.13, 42.76], [2.3, 2.13, 39.5], [4.62, 4.43, 39.5], [4.62, 4.43, 36.24], [2.3, 2.13, 36.24], [2.31, 2.07, 32.99], [4.63, 4.43, 32.96], [4.63, 4.46, 29.93], [2.31, 2.14, 29.77], [4.61, 9.03, 49.12], [2.29, 6.72, 49.27], [2.3, 6.72, 46.15], [4.62, 9.01, 46.05], [4.62, 9.01, 42.76], [2.3, 6.72, 42.76], [2.3, 6.72, 39.5], [4.62, 9.01, 39.5], [4.62, 9.01, 36.24], [2.3, 6.72, 36.24], [2.31, 6.8, 32.97], [4.63, 9.02, 33.04], [4.63, 9.04, 29.21], [2.31, 6.7, 29.74]], "relaxed_positions_A": [[2.32, 2.25, 6.73], [4.64, 4.26, 6.85], [0.0, 8.94, 6.83], [2.32, 6.43, 6.91], [4.64, 4.47, 9.95], [2.32, 6.61, 10.03], [2.32, 2.02, 10.0], [0.0, 8.75, 10.15], [2.32, 6.79, 13.21], [0.0, 8.94, 13.31], [0.0, 4.35, 13.31], [2.32, 1.92, 13.42], [0.0, 9.14, 16.47], [2.32, 2.12, 16.58], [2.32, 6.71, 16.58], [4.64, 4.27, 16.68], [2.32, 2.32, 19.74], [0.0, 4.47, 19.84], [0.0, 9.06, 19.84], [2.32, 6.62, 19.94], [4.64, 4.66, 22.98], [2.32, 6.82, 23.11], [2.32, 2.2, 23.14], [4.64, 8.93, 23.24], [2.32, 6.86, 26.33], [4.64, 9.12, 26.44], [4.64, 4.42, 26.18], [2.32, 2.1, 26.46], [4.63, 4.44, 49.11], [2.31, 2.14, 49.26], [2.31, 2.13, 46.14], [4.63, 4.42, 46.04], [4.63, 4.43, 42.75], [2.31, 2.13, 42.75], [2.31, 2.13, 39.49], [4.63, 4.43, 39.49], [4.63, 4.43, 36.23], [2.31, 2.13, 36.23], [2.31, 2.06, 33.01], [4.63, 4.43, 32.97], [4.64, 4.47, 29.94], [2.31, 2.14, 29.78], [4.63, 9.03, 49.11], [2.31, 6.72, 49.26], [2.31, 6.72, 46.14], [4.63, 9.01, 46.04], [4.63, 9.01, 42.75], [2.31, 6.72, 42.75], [2.31, 6.72, 39.49], [4.63, 9.01, 39.49], [4.63, 9.01, 36.23], [2.31, 6.72, 36.23], [2.31, 6.8, 32.98], [4.63, 9.01, 33.01], [4.64, 9.05, 29.24], [2.31, 6.7, 29.75]], "largest_force_eV_per_A": 0.058}, "notes_on_the_results": {"warnings": ["Spin–orbit coupling may close or invert PbTe's gap, so its edges may be out by a few tenths of an eV.", "The comparison with measurements had no search of the whole zone, and took every spin–orbit shift from r²SCAN, so it doesn't test how the edges of PbTe are found here."]}, "run_times": ["structure search with the learned potential PET-MAD and D3 (56 atoms): 110 s on 16 vCPUs (AMD EPYC).", "r²SCAN+rVV10 potentials and edges of a bulk crystal in our DFT code, 2 runs (2 to 4 atoms): 6 to 8 s each on 16 vCPUs (AMD EPYC, Intel Xeon).", "HSE06 band edges of a bulk crystal in our DFT code, 2 runs (2 to 4 atoms): 7 to 13 s each on 16 vCPUs (AMD EPYC, Intel Xeon).", "r²SCAN+rVV10 relaxation of a slab in our DFT code, 3 runs (28 to 56 atoms): 41 to 209 s each on 16 vCPUs (Intel Xeon).", "r²SCAN+rVV10 single point of a slab in our DFT code, 3 runs (28 to 56 atoms): 31 to 102 s each on 16 vCPUs (Intel Xeon).", "HSE06 band edges of Ba₂PCl, at listed points and over the zone, in our DFT code (4 atoms): 10 s on 16 vCPUs (AMD EPYC).", "HSE06 band edges of PbTe, at listed points and over the zone, in our DFT code (2 atoms): 8 s on 16 vCPUs (AMD EPYC).", "HSE06 band edges of PbTe over the zone, without and with spin–orbit coupling, each started from r²SCAN, in our DFT code (2 atoms): 23 s on 16 vCPUs (Intel Xeon)."]}